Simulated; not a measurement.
{"formula": "Ca5Pt2In", "space_group": "I4/mcm", "property": "orbital make-up of the electronic states", "method": {"name": "r²SCAN, with Löwdin's projections of the states", "program": "our DFT code", "known_error": "In our tests on 61 crystals, our DFT code and VASP agreed within 0.05 eV on a centre and 1 point on a share nine times in ten, but another choice of orbitals often changes a share by 10 to 60% of itself, and typically moves a centre by 0.1 eV, or by 0.3 for an early metal's d and 0.7 for a metal's p."}, "notes": ["Our DFT code projects the states on free atoms' orbitals, made orthogonal by Löwdin's method, and our own script averages over energy, so counts and shares are approximate.", "A shell's centre is the mean energy of the middle 80% of its filled states, over all its element's atoms, and its marks are the means around their 10% and 90% points. Its count includes its share of the bonds, so a formally empty shell has one too.", "Energies are from the Fermi level, and states are counted down to −12 eV, or −17 for In 5s and In 5p. A shell may have gaps between its marks, so its centre is a mean and needn't be a level. Weight in a distant band can pull a mark far out, and the centre too.", "Densities of states are of both spins, and are converged to about 5%, except beside narrow peaks and in dips. Those at the Fermi level are averaged over about 0.1 eV, so beside a steep edge they take in its tail.", "The rest of the states lies in shells that aren't named, such as most elements' outer s, or in no orbital, as between the atoms. Most metals' empty p shells aren't projected on, so their neighbours' counts and shares take in part of that weight.", "The empty d shell of Ca is projected on for the shares, and not for the counts.", "The d shell of Ca is wide enough to take in part of the neighbours' states, so its weight at the Fermi level can be too high.", "These states are calculated without spin–orbit coupling, which would split In 5p and Pt 5d."], "values": {"filled_shells": {"Pt 5d": {"electrons_per_atom": 9.5, "centre_eV": -3.03, "lower_mark_eV": -3.7, "upper_mark_eV": -2.1}, "In 5s": {"electrons_per_atom": 1.7, "centre_eV": -5.22, "lower_mark_eV": -5.9, "upper_mark_eV": -2.8}, "In 5p": {"electrons_per_atom": 3.6, "centre_eV": -1.0, "lower_mark_eV": -2.5, "upper_mark_eV": -0.3}}, "states_at_the_fermi_level_per_eV_per_atom": 0.29, "mean_states_per_eV_per_atom_in_ranges_from_the_fermi_level": {"−1.5 to 0 eV": 0.46, "−0.3 to 0 eV": 0.43, "0 to 0.3 eV": 0.38, "0 to 1.5 eV": 0.77}, "shares_at_the_fermi_level_percent": {"Ca 3d": 42, "In 5p": 22, "Pt 5d": 4, "In 5s": 1, "the rest": 31}, "states_at_the_fermi_level_per_eV_per_atom_of_its_element": {"Ca 3d": 0.19, "Pt 5d": 0.05, "In 5s": 0.025, "In 5p": 0.5}}, "structure": {"cell": {"a": 7.851, "c": 14.393}, "sites": [["Ca", "4c", 0, 0, 0], ["Ca", "16l", 0.1698, 0.6698, 0.1342], ["Pt", "8h", 0.3742, 0.8742, 0], ["In", "4a", 0, 0, 0.25]], "relaxed_in": "r²SCAN", "starting_structure": "a guess, made by putting other elements into another crystal's structure, and relaxing or resizing it with learned potentials"}, "ground_state": {"method": "r²SCAN", "program": "our DFT code", "energy_above_hull_meV_per_atom": 0, "magnetic_order": "none"}, "notes_on_the_results": {"notes": ["Within 1.5 eV of the Fermi level the density of states, per eV and atom and averaged over about 0.1 eV, is highest (1.46) at +1.40 eV. Within 1.5 eV of the Fermi level it is lowest (0.27) at −1.35 eV."]}, "run_times": {"this_property": ["Our DFT code, r²SCAN single point with density of states, 2 runs (16 atoms, 5×5×5 k-mesh, 10×10×10 k-mesh for the density of states): 39 to 43 s each on 16 vCPUs (AMD EPYC).", "Of these, the runs added for the analysis of the shells (methods run: r²SCAN) used 10 vCPU-minutes.", "Of these, the runs added for the analysis of the Fermi level (methods run: r²SCAN) used 11 vCPU-minutes.", "A calculation may also rest on runs that weren't added for it."]}}